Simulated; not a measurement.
{"formula": "Sr5CrN5", "space_group": "C2/m", "property": "Bader charges", "method": {"name": "r²SCAN, with Bader's analysis of the density", "program": "our DFT code", "known_error": "In our tests on over 100 crystals, our DFT code's and VASP's mean charges of an element differed by 0.01 e in the median, and by about 0.3 e at most, in perchlorates, where our DFT code's match a calculation with all the electrons."}, "notes": ["Sites are numbered by element in the order of the structure's list, and are given only where an element's atoms differ by 0.05 e or more.", "A Bader charge is not an oxidation state: in a salt it's usually smaller, and in an alloy it also counts how the atoms share the space.", "Our own script averages the atoms' charges, and gives any maximum of the density on a bond between two like atoms of a non-metal or metalloid to those atoms."], "caution": "The crystal's structure or ground state is in some doubt; see the notes after the results.", "values": {"mean_charges_e": {"Sr": 1.39, "Cr": 1.72, "N": -1.65}, "charges_of_unlike_sites_e": {"Sr1": 1.37, "Sr2": 1.46, "Sr3": 1.37, "Sr4": 1.38, "N1": -1.98, "N2": -1.6, "N3": -1.55}, "mean_basin_volumes_Å3": {"Sr": 22.2, "Cr": 7.6, "N": 19.7}, "electrons_outside_the_atoms_per_formula_unit": 0.42}, "structure": {"cell": {"a": 10.031, "b": 11.181, "c": 8.948, "beta": 110.74}, "sites": [["Sr", "4i", 0.0748, 0, 0.1969], ["Sr", "4i", 0.337, 0, 0.0097], ["Sr", "4i", 0.3901, 0, 0.6137], ["Sr", "8j", 0.1728, 0.2687, 0.7586], ["Cr", "4g", 0, 0.243, 0], ["N", "4i", 0.3423, 0, 0.3147], ["N", "8j", 0.0663, 0.3333, 0.1691], ["N", "8j", 0.1326, 0.1495, 0.9855]], "relaxed_in": "r²SCAN", "starting_structure": "a guess, made by putting other elements into another crystal's structure, and relaxing or resizing it with learned potentials"}, "ground_state": {"method": "r²SCAN", "program": "our DFT code", "energy_above_hull_meV_per_atom": 2, "magnetic_order": "none"}, "notes_on_the_results": {"notes": ["The density has maxima away from the nuclei, whose 0.42 electrons per formula unit belong to no atom.", "The basins leave out 7% of the cell, where the density is under 0.001 electrons per bohr³ or belongs to no atom.", "The remaining notes are on the crystal's structure and ground state.", "In r²SCAN, a gap as narrow as this crystal's is often half the real one, or less."]}, "run_times": {"this_property": ["Our DFT code, r²SCAN single point with Bader charges (22 atoms, 100 k-points): 20 s on 16 vCPUs (AMD EPYC)."]}}